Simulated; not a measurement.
{"material": "I-42d CdSnAs₂(110) on F-43m BAs(110)", "family": "junctions of semiconductors and insulators", "design": {"substrate": "BAs", "film": "CdSnAs2", "fit": 1}, "method": "One abrupt interface between two stoichiometric slabs in vacuum, at 0 K, with the film strained to the substrate. Indices are on the axes of each space group's standard setting. Each crystal was relaxed beforehand in r²SCAN+rVV10 in VASP. The learned potential PET-MAD ranked its faces and endings, and with D3 chose the arrangement, and but for magnetic metals and some other magnets set the film's thinning and inner displacements and each slab's far face, which DFT holds as they are. r²SCAN+rVV10 in our DFT code (PAW, 480 eV, dipole correction) relaxed up to 6 Å on each side of the interface, and the same atoms of each slab alone, for up to three pairs of endings. The values are those of the pair with the highest work of separation less the cost of its two cuts, which is the potential's less what the bare slabs gain in DFT. Band edges are those of the unstrained bulk crystals in HSE06, plus any spin–orbit shift from r²SCAN in VASP, lined up by the atoms' potentials in each slab's middle, and followed to the interface along any field there.", "check_against_measurements": {"summary": "The valence offsets were compared with published measurements on 103 pairs, whatever face was measured, and the conduction offsets on 40, many of them derived from measured gaps. They were 0.91 and 0.93 eV off (root mean square). Half of the valence offsets were within 0.38 eV, but 19 missed by over 1 eV, and the worst by 3.9 eV. Sorted afterwards, those with a face that is said to be made neutral by a partly filled plane, or with a warning of a field, did no better than predicting no change, and those with a gap of over 6 eV were about 1.2 eV off. The work and the dipole are unchecked. About a fifth of the library was added after this comparison: most of its magnets, ordered alloys and semimetals, every crystal of over 24 atoms, and those with Pr, Nd or a noble gas.", "properties": {"valence offset": {"bar": "missed, with a mean error in a change of 0.92 eV, against a bar of 0.35 and 1.76 for predicting no change", "least_change_taken_as_resolved": "0.95 eV"}, "conduction offset": {"bar": "missed, with a mean error in a change of 0.70 eV, against a bar of 0.35 and 1.42 for predicting no change", "least_change_taken_as_resolved": "0.95 eV"}}}, "known_limit": "Our DFT code often warns that a k-mesh, which is shifted off Γ, lacks the crystal's symmetry. For 107 bulk crystals with that warning, the HSE06 gaps were within 0.1 eV of VASP's. Its effect on the slabs is untested.", "warnings": ["Nothing tests how far the two crystals would react in time, or whether this interface could be grown. Other faces, endings or oxygen contents can give very different values."], "caution": "Some of these results are doubtful; see the notes after them.", "substrate": {"formula": "BAs", "space_group": "F-43m", "lattice_lengths_A": [4.78, 4.78, 4.78], "face": "(110)", "cells_in_the_ending": 1, "outer_planes_before_relaxing": "BAs, BAs at 1.7 Å", "on_the_relaxed_bare_face": "each element's outermost atom lies at a depth of 0.0 Å for As and 0.5 Å for B", "hse06_gap_eV": 1.75, "r2scan_rvv10_gap_without_spin_orbit_coupling_eV": 1.34, "spin_orbit_coupling_included": true, "bare_ionisation_energy_eV": 5.45, "bare_electron_affinity_eV": 3.69}, "film": {"formula": "CdSnAs2", "space_group": "I-42d", "lattice_lengths_A": [6.121, 6.121, 11.989], "face": "(110)", "cells_in_the_ending": 1, "outer_planes_before_relaxing": "CdSnAs₂, CdSnAs₂ at 2.2 Å", "on_the_relaxed_bare_face": "each element's outermost atom lies at a depth of 0.0 Å for As, 0.9 Å for Sn and 1.0 Å for Cd", "note": "The lattice lengths are the unstrained crystal's, and the bare levels the strained film's.", "hse06_gap_eV": 0.19, "r2scan_rvv10_gap_without_spin_orbit_coupling_eV": 0.05, "spin_orbit_coupling_included": true, "bare_ionisation_energy_eV": 5.03, "bare_electron_affinity_eV": 4.83}, "fit": "2 cells of CdSnAs₂(110) on 6 of BAs(110), with [1-10] along [1-1-1], in 97.0 Å² and 256 atoms; the film is strained by −2.3% and −4.3% in the plane and +2.7% along its normal", "values": {"valence_offset_eV": -0.06, "conduction_offset_eV": -1.63, "work_of_separation_J_per_m2": 1.15, "shortest_distance_across_A": 2.06, "interface_dipole_eV": -0.49, "alignment": "between types I and II, as the two valence edges are nearly level"}, "standard_errors": {"valence_offset_eV": 0.2, "conduction_offset_eV": 0.2, "interface_dipole_eV": 0.2}, "definitions": {"valence_offset_eV": "The film's valence edge less the substrate's.", "conduction_offset_eV": "The film's conduction edge less the substrate's.", "work_of_separation_J_per_m2": "The energy to part the interface into two relaxed slabs, with the film still strained.", "shortest_distance_across_A": "The shortest distance between an atom of the substrate and one of the film.", "interface_dipole_eV": "How far joining raises the film's levels against the substrate's, from where a common vacuum level puts them.", "standard_errors": "Rough allowances for tied endings, a field in a slab, charge in r²SCAN's bands or a semimetal's gap on the k-mesh. They aren't statistical, and leave out the method's own error."}, "search": ["the learned potential PET-MAD, with D3's dispersion, relaxed 32 placings, and has a work of separation of 1.15 J/m² for this one", "BAs ends, before relaxing and in one cell of its face, in BAs, BAs at 1.7 Å", "CdSnAs₂ ends, before relaxing and in one cell of its face, in CdSnAs₂, CdSnAs₂ at 2.2 Å"], "other_endings": [], "bonding": "shortest distance across 2.06 Å (As–B, the film's atom first); contacts within 1.17 times their covalent radii and 0.7 Å of both atoms' shortest: As–B 3.1 per nm² at 2.06–2.20 Å, Cd–B 1.0 per nm² at 2.24 Å, Sn–B 1.0 per nm² at 2.36 Å, As–As 2.1 per nm² at 2.55–2.61 Å, Cd–As 1.0 per nm² at 2.57 Å, Sn–As 2.1 per nm² at 2.57–2.89 Å", "structure": {"cell_A": [[6.761, 4.78, 0.0], [-6.761, 9.561, 0.0], [0.0, 0.0, 60.48]], "symbols": "B As B As B As B As B As B As B As B As B As B As B As B As B As B As B As B As B As B As B As B As B As B As B As B As B As B As B As B As B As B As B As B As B As B As B As B As B As B As B As B As B As B As B As B As B As B As B As B As B As B As B As B As B As B As B As B As B As B As B As B As B As B As B As B As B As B As B As B As B As B As B As B As B As B As B As B As B As B As B As B As B As B As B As B As As Cd Sn As As Cd Sn As As Cd Sn As As Cd Sn As As Cd Sn As As Cd Sn As As Cd Sn As As Cd Sn As As Cd Sn As As Cd Sn As As Cd Sn As As Cd Sn As As Cd Sn As As Cd Sn As As Cd Sn As As Cd Sn As As Cd Sn As As Cd Sn As As Cd Sn As As Cd Sn As As Cd Sn As As Cd Sn As", "substrate_atoms": 168, "positions_from_the_learned_potential_A": [[-1.69, 6.9, 7.43], [-3.38, 5.9, 6.9], [-3.38, 9.56, 8.73], [-1.69, 8.39, 8.75], [-1.69, 7.16, 10.45], [-3.38, 5.97, 10.43], [-3.38, 4.78, 12.12], [-1.69, 8.37, 12.12], [-1.69, 7.17, 13.81], [-3.38, 5.98, 13.81], [-3.38, 4.78, 15.5], [-1.69, 8.37, 15.5], [-1.69, 7.17, 17.19], [-3.38, 5.98, 17.19], [-3.38, 9.56, 18.88], [-1.69, 8.37, 18.88], [-1.69, 7.17, 20.57], [-3.38, 5.98, 20.57], [-3.38, 4.78, 22.26], [-1.69, 8.37, 22.26], [-1.69, 7.17, 23.96], [-3.38, 5.98, 23.96], [-3.37, 4.77, 25.66], [-1.71, 8.36, 25.63], [-1.72, 7.14, 27.32], [-3.4, 5.91, 27.41], [3.4, 9.4, 29.16], [-1.72, 8.5, 28.92], [-1.69, 11.68, 7.43], [-3.38, 10.68, 6.9], [3.38, 4.78, 8.73], [5.07, 3.61, 8.75], [-1.69, 11.94, 10.45], [-3.38, 10.75, 10.43], [-3.38, 9.56, 12.12], [-1.69, 13.15, 12.12], [-1.69, 11.95, 13.81], [-3.38, 10.76, 13.81], [-3.38, 9.56, 15.5], [5.07, 3.59, 15.5], [-1.69, 11.95, 17.19], [-3.38, 10.76, 17.19], [3.38, 4.78, 18.88], [5.07, 3.59, 18.88], [-1.69, 11.95, 20.57], [-3.38, 10.76, 20.57], [-3.38, 9.56, 22.26], [5.07, 3.59, 22.26], [-1.69, 11.95, 23.96], [-3.38, 10.76, 23.96], [-3.4, 9.55, 25.62], [5.07, 3.59, 25.65], [-1.7, 11.88, 27.32], [-3.44, 10.8, 27.3], [-3.49, 9.35, 28.66], [-1.7, 13.09, 28.96], [1.69, 2.12, 7.43], [-0.0, 1.12, 6.9], [-0.0, 4.78, 8.73], [1.69, 3.61, 8.75], [1.69, 2.38, 10.45], [0.0, 1.19, 10.43], [0.0, 0.0, 12.12], [1.69, 3.59, 12.12], [1.69, 2.39, 13.81], [0.0, 1.2, 13.81], [0.0, 0.0, 15.5], [1.69, 3.59, 15.5], [1.69, 2.39, 17.19], [0.0, 1.2, 17.19], [-0.0, 4.78, 18.88], [1.69, 3.59, 18.88], [1.69, 2.39, 20.57], [0.0, 1.2, 20.57], [0.0, 0.0, 22.26], [1.69, 3.59, 22.26], [1.69, 2.39, 23.96], [-0.0, 1.2, 23.96], [-6.75, 9.56, 25.67], [1.68, 3.6, 25.63], [1.67, 2.45, 27.33], [0.02, 1.19, 27.39], [0.06, 14.21, 29.06], [1.74, 3.74, 28.95], [1.69, 6.9, 7.43], [-0.0, 5.9, 6.9], [-0.0, 9.56, 8.73], [1.69, 8.39, 8.75], [1.69, 7.16, 10.45], [0.0, 5.97, 10.43], [0.0, 4.78, 12.12], [1.69, 8.37, 12.12], [1.69, 7.17, 13.81], [0.0, 5.98, 13.81], [0.0, 4.78, 15.5], [1.69, 8.37, 15.5], [1.69, 7.17, 17.19], [0.0, 5.98, 17.19], [0.0, 9.56, 18.88], [1.69, 8.37, 18.88], [1.69, 7.17, 20.57], [0.0, 5.98, 20.57], [0.0, 4.78, 22.26], [1.69, 8.37, 22.26], [1.69, 7.17, 23.96], [-0.0, 5.98, 23.96], [-0.01, 4.78, 25.62], [1.69, 8.37, 25.62], [1.68, 7.14, 27.26], [-0.03, 5.99, 27.28], [0.07, 4.92, 29.02], [1.58, 8.26, 28.96], [1.69, 11.68, 7.43], [-0.0, 10.68, 6.9], [-0.0, 14.34, 8.73], [-5.07, 8.39, 8.75], [1.69, 11.94, 10.45], [0.0, 10.75, 10.43], [0.0, 9.56, 12.12], [-5.07, 8.37, 12.12], [-5.07, 7.17, 13.81], [0.0, 10.76, 13.81], [0.0, 9.56, 15.5], [-5.07, 8.37, 15.5], [1.69, 11.95, 17.19], [-0.0, 10.76, 17.19], [-0.0, 14.34, 18.88], [-5.07, 8.37, 18.88], [-5.07, 7.17, 20.57], [-0.0, 10.76, 20.57], [0.0, 9.56, 22.26], [-5.07, 8.37, 22.26], [-5.07, 7.17, 23.96], [-0.0, 10.76, 23.96], [-0.01, 9.54, 25.62], [-5.07, 8.35, 25.64], [1.7, 11.91, 27.3], [0.01, 10.74, 27.29], [0.0, 9.57, 28.93], [-5.06, 8.2, 29.09], [5.07, 6.9, 7.43], [3.38, 5.9, 6.9], [3.38, 9.56, 8.73], [-1.69, 3.61, 8.75], [5.07, 7.16, 10.45], [3.38, 5.97, 10.43], [3.38, 4.78, 12.12], [-1.69, 3.59, 12.12], [-1.69, 2.39, 13.81], [3.38, 5.98, 13.81], [3.38, 4.78, 15.5], [-1.69, 3.59, 15.5], [5.07, 7.17, 17.19], [3.38, 5.98, 17.19], [3.38, 9.56, 18.88], [-1.69, 3.59, 18.88], [-1.69, 2.39, 20.57], [3.38, 5.98, 20.57], [3.38, 4.78, 22.26], [-1.69, 3.59, 22.26], [5.07, 7.17, 23.96], [3.38, 5.98, 23.96], [3.39, 4.79, 25.64], [-1.67, 3.58, 25.64], [-1.63, 2.44, 27.35], [3.43, 6.04, 27.28], [3.47, 4.84, 28.9], [-1.62, 3.56, 29.12], [-6.26, 9.84, 53.58], [4.86, 4.95, 52.62], [1.39, 9.6, 52.67], [-2.87, 12.14, 53.26], [0.46, 11.21, 50.88], [-5.66, 8.96, 51.12], [-2.13, 11.19, 50.94], [3.7, 6.4, 50.83], [3.79, 2.76, 48.73], [1.19, 10.01, 48.64], [4.54, 5.23, 48.68], [0.37, 0.38, 48.72], [3.74, 6.37, 46.5], [-2.21, 11.23, 46.48], [-5.58, 8.84, 46.48], [0.38, 11.18, 46.45], [0.38, 0.42, 44.28], [4.55, 5.25, 44.25], [1.17, 10.04, 44.26], [3.74, 2.79, 44.24], [0.36, 11.15, 42.05], [-5.59, 8.84, 42.04], [-2.2, 11.23, 42.03], [3.76, 6.4, 42.01], [3.76, 2.81, 39.84], [1.17, 10.03, 39.81], [4.55, 5.26, 39.82], [0.36, 0.4, 39.79], [3.74, 6.37, 37.61], [-2.21, 11.23, 37.6], [-5.58, 8.84, 37.59], [0.38, 11.18, 37.57], [0.47, 0.38, 35.32], [4.65, 5.25, 35.38], [1.34, 9.99, 35.47], [3.71, 2.83, 35.37], [0.44, 11.11, 33.34], [-5.72, 8.83, 32.96], [-2.1, 11.07, 33.32], [3.73, 6.49, 33.2], [4.27, 3.16, 31.36], [1.73, 2.57, 31.22], [4.37, 6.09, 30.73], [0.09, 0.64, 30.95], [0.5, 7.45, 53.58], [-1.9, 7.34, 52.62], [1.39, 2.43, 52.67], [-2.87, 4.97, 53.26], [0.46, 4.04, 50.88], [1.1, 6.57, 51.12], [-2.13, 4.02, 50.94], [-3.06, 8.79, 50.83], [-2.97, 5.15, 48.73], [1.19, 2.84, 48.64], [-2.22, 7.62, 48.68], [0.37, 7.55, 48.72], [-3.02, 8.76, 46.5], [-2.21, 4.06, 46.48], [1.18, 6.45, 46.48], [0.38, 4.01, 46.45], [0.38, 7.59, 44.28], [-2.21, 7.64, 44.25], [1.17, 2.87, 44.26], [-3.02, 5.18, 44.24], [0.36, 3.98, 42.05], [1.17, 6.45, 42.04], [-2.2, 4.06, 42.03], [-3.0, 8.79, 42.01], [-3.0, 5.2, 39.84], [1.17, 2.86, 39.81], [-2.21, 7.65, 39.82], [0.36, 7.57, 39.79], [-3.02, 8.76, 37.61], [-2.21, 4.06, 37.6], [1.18, 6.45, 37.59], [0.38, 4.01, 37.57], [0.29, 7.64, 35.45], [-2.31, 7.74, 35.33], [1.13, 2.87, 35.36], [-2.87, 5.21, 35.35], [0.35, 3.93, 33.09], [1.2, 6.34, 33.39], [-2.27, 4.13, 33.05], [-3.03, 8.69, 33.02], [-3.49, 5.49, 31.07], [0.53, 10.74, 30.79], [-1.69, 7.34, 31.2], [0.73, 6.37, 30.53]], "relaxed_positions_A": [[-1.69, 6.9, 7.43], [-3.38, 5.9, 6.9], [-3.38, 9.56, 8.73], [-1.69, 8.39, 8.75], [-1.69, 7.16, 10.45], [-3.38, 5.97, 10.43], [-3.38, 4.78, 12.12], [-1.69, 8.37, 12.12], [-1.69, 7.17, 13.81], [-3.38, 5.98, 13.81], [-3.38, 4.78, 15.5], [-1.69, 8.37, 15.5], [-1.69, 7.17, 17.19], [-3.38, 5.98, 17.19], [-3.38, 9.56, 18.88], [-1.69, 8.37, 18.88], [-1.69, 7.17, 20.57], [-3.38, 5.98, 20.57], [-3.38, 4.78, 22.26], [-1.69, 8.37, 22.26], [-1.69, 7.17, 23.96], [-3.38, 5.98, 23.96], [-3.37, 4.77, 25.66], [-1.71, 8.36, 25.64], [-1.72, 7.14, 27.32], [-3.4, 5.91, 27.41], [3.38, 9.41, 29.17], [-1.72, 8.49, 28.93], [-1.69, 11.68, 7.43], [-3.38, 10.68, 6.9], [3.38, 4.78, 8.73], [5.07, 3.61, 8.75], [-1.69, 11.94, 10.45], [-3.38, 10.75, 10.43], [-3.38, 9.56, 12.12], [-1.69, 13.15, 12.12], [-1.69, 11.95, 13.81], [-3.38, 10.76, 13.81], [-3.38, 9.56, 15.5], [5.07, 3.59, 15.5], [-1.69, 11.95, 17.19], [-3.38, 10.76, 17.19], [3.38, 4.78, 18.88], [5.07, 3.59, 18.88], [-1.69, 11.95, 20.57], [-3.38, 10.76, 20.57], [-3.38, 9.56, 22.26], [5.07, 3.59, 22.26], [-1.69, 11.95, 23.96], [-3.38, 10.76, 23.96], [-3.4, 9.55, 25.63], [5.08, 3.59, 25.65], [-1.7, 11.89, 27.32], [-3.44, 10.81, 27.32], [-3.49, 9.34, 28.67], [-1.7, 13.11, 28.97], [1.69, 2.12, 7.43], [-0.0, 1.12, 6.9], [-0.0, 4.78, 8.73], [1.69, 3.61, 8.75], [1.69, 2.38, 10.45], [0.0, 1.19, 10.43], [0.0, 0.0, 12.12], [1.69, 3.59, 12.12], [1.69, 2.39, 13.81], [0.0, 1.2, 13.81], [0.0, 0.0, 15.5], [1.69, 3.59, 15.5], [1.69, 2.39, 17.19], [0.0, 1.2, 17.19], [0.0, 4.78, 18.88], [1.69, 3.59, 18.88], [1.69, 2.39, 20.57], [0.0, 1.2, 20.57], [0.0, 0.0, 22.26], [1.69, 3.59, 22.26], [1.69, 2.39, 23.96], [0.0, 1.2, 23.96], [-6.75, 9.57, 25.68], [1.68, 3.6, 25.64], [1.67, 2.46, 27.35], [0.01, 1.19, 27.4], [0.06, 14.22, 29.06], [1.73, 3.74, 29.0], [1.69, 6.9, 7.43], [-0.0, 5.9, 6.9], [-0.0, 9.56, 8.73], [1.69, 8.39, 8.75], [1.69, 7.16, 10.45], [0.0, 5.97, 10.43], [0.0, 4.78, 12.12], [1.69, 8.37, 12.12], [1.69, 7.17, 13.81], [0.0, 5.98, 13.81], [0.0, 4.78, 15.5], [1.69, 8.37, 15.5], [1.69, 7.17, 17.19], [0.0, 5.98, 17.19], [0.0, 9.56, 18.88], [1.69, 8.37, 18.88], [1.69, 7.17, 20.57], [0.0, 5.98, 20.57], [0.0, 4.78, 22.26], [1.69, 8.37, 22.26], [1.69, 7.17, 23.96], [0.0, 5.98, 23.96], [-0.01, 4.78, 25.63], [1.69, 8.37, 25.62], [1.68, 7.14, 27.27], [-0.02, 5.98, 27.3], [0.07, 4.92, 29.05], [1.58, 8.27, 28.97], [1.69, 11.68, 7.43], [-0.0, 10.68, 6.9], [-0.0, 14.34, 8.73], [-5.07, 8.39, 8.75], [1.69, 11.94, 10.45], [0.0, 10.75, 10.43], [0.0, 9.56, 12.12], [-5.07, 8.37, 12.12], [-5.07, 7.17, 13.81], [0.0, 10.76, 13.81], [0.0, 9.56, 15.5], [-5.07, 8.37, 15.5], [1.69, 11.95, 17.19], [0.0, 10.76, 17.19], [0.0, 14.34, 18.88], [-5.07, 8.37, 18.88], [-5.07, 7.17, 20.57], [0.0, 10.76, 20.57], [0.0, 9.56, 22.26], [-5.07, 8.37, 22.26], [-5.07, 7.17, 23.96], [0.0, 10.76, 23.96], [-0.0, 9.55, 25.63], [-5.07, 8.35, 25.65], [1.71, 11.91, 27.31], [0.02, 10.74, 27.3], [0.0, 9.58, 28.96], [-5.07, 8.21, 29.12], [5.07, 6.9, 7.43], [3.38, 5.9, 6.9], [3.38, 9.56, 8.73], [-1.69, 3.61, 8.75], [5.07, 7.16, 10.45], [3.38, 5.97, 10.43], [3.38, 4.78, 12.12], [-1.69, 3.59, 12.12], [-1.69, 2.39, 13.81], [3.38, 5.98, 13.81], [3.38, 4.78, 15.5], [-1.69, 3.59, 15.5], [5.07, 7.17, 17.19], [3.38, 5.98, 17.19], [3.38, 9.56, 18.88], [-1.69, 3.59, 18.88], [-1.69, 2.39, 20.57], [3.38, 5.98, 20.57], [3.38, 4.78, 22.26], [-1.69, 3.59, 22.26], [5.07, 7.17, 23.96], [3.38, 5.98, 23.96], [3.39, 4.79, 25.64], [-1.67, 3.59, 25.65], [-1.64, 2.44, 27.36], [3.42, 6.03, 27.29], [3.47, 4.85, 28.92], [-1.64, 3.56, 29.14], [-6.23, 9.82, 53.6], [4.9, 4.93, 52.65], [1.42, 9.58, 52.7], [-2.83, 12.12, 53.29], [0.49, 11.19, 50.91], [-5.63, 8.95, 51.15], [-2.09, 11.18, 50.97], [3.73, 6.38, 50.86], [3.82, 2.75, 48.75], [1.23, 10.0, 48.67], [4.58, 5.21, 48.71], [0.4, 0.37, 48.75], [3.78, 6.36, 46.53], [-2.18, 11.22, 46.51], [-5.55, 8.83, 46.51], [0.41, 11.17, 46.48], [0.41, 0.41, 44.31], [4.58, 5.24, 44.28], [1.21, 10.02, 44.29], [3.77, 2.77, 44.27], [0.4, 11.14, 42.08], [-5.56, 8.82, 42.07], [-2.17, 11.22, 42.06], [3.79, 6.39, 42.04], [3.79, 2.8, 39.87], [1.2, 10.02, 39.84], [4.59, 5.24, 39.84], [0.39, 0.38, 39.82], [3.78, 6.36, 37.64], [-2.18, 11.22, 37.63], [-5.55, 8.83, 37.62], [0.41, 11.17, 37.6], [0.52, 0.36, 35.34], [4.69, 5.24, 35.38], [1.41, 9.98, 35.51], [3.73, 2.82, 35.39], [0.46, 11.1, 33.4], [-5.78, 8.82, 32.9], [-2.08, 11.04, 33.36], [3.73, 6.49, 33.23], [4.38, 3.17, 31.4], [1.86, 2.55, 31.28], [4.33, 6.07, 30.75], [0.1, 0.71, 30.94], [0.53, 7.43, 53.6], [-1.86, 7.32, 52.65], [1.42, 2.41, 52.7], [-2.83, 4.95, 53.29], [0.49, 4.02, 50.91], [1.13, 6.56, 51.15], [-2.09, 4.0, 50.97], [-3.03, 8.77, 50.86], [-2.94, 5.14, 48.75], [1.23, 2.83, 48.67], [-2.18, 7.6, 48.71], [0.4, 7.54, 48.75], [-2.98, 8.75, 46.53], [-2.18, 4.04, 46.51], [1.21, 6.44, 46.51], [0.41, 4.0, 46.48], [0.41, 7.58, 44.31], [-2.18, 7.63, 44.28], [1.21, 2.85, 44.29], [-2.99, 5.16, 44.27], [0.4, 3.97, 42.08], [1.2, 6.43, 42.07], [-2.17, 4.05, 42.06], [-2.97, 8.78, 42.04], [-2.97, 5.19, 39.87], [1.2, 2.85, 39.84], [-2.17, 7.63, 39.84], [0.39, 7.56, 39.82], [-2.98, 8.75, 37.64], [-2.18, 4.04, 37.63], [1.21, 6.44, 37.62], [0.41, 4.0, 37.6], [0.31, 7.66, 35.51], [-2.31, 7.74, 35.34], [1.15, 2.86, 35.38], [-2.8, 5.2, 35.37], [0.38, 3.92, 33.1], [1.19, 6.34, 33.47], [-2.26, 4.13, 33.04], [-3.05, 8.67, 33.03], [-3.51, 5.52, 31.06], [0.45, 10.73, 30.82], [-1.67, 7.33, 31.23], [0.76, 6.37, 30.56]], "largest_force_eV_per_A": 0.022}, "notes_on_the_results": {"warnings": ["r²SCAN inverts CdSnAs₂'s bands, at least with spin–orbit coupling, so its shifts are those of its p and s levels at Γ, which were told apart once beforehand. Its edges are less sure for that.", "In r²SCAN's narrower gaps the two crystals' bands overlap, so charge that passes between them may make the offsets too small.", "The joined cell has rearranged, moving an atom of As in CdSnAs₂ by 1.3 Å, and another search could end elsewhere."]}, "run_times": ["structure search with the learned potential PET-MAD and D3 (256 atoms): 465 s on 16 vCPUs (Intel Xeon).", "r²SCAN+rVV10 potentials and edges of a bulk crystal in our DFT code, 2 runs (2 to 8 atoms): 4 to 7 s each on 16 vCPUs (AMD EPYC).", "HSE06 band edges of a bulk crystal in our DFT code, 2 runs (2 to 8 atoms): 8 to 13 s each on 16 vCPUs (AMD EPYC, Intel Xeon).", "r²SCAN+rVV10 relaxation of a slab in our DFT code, 3 runs (88 to 256 atoms): 135 to 1,014 s each on 16 vCPUs (AMD EPYC).", "r²SCAN+rVV10 single point of a slab in our DFT code, 3 runs (88 to 256 atoms): 111 to 444 s each on 16 vCPUs (AMD EPYC)."]}